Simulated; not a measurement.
{"formula": "KNa3RuO5", "space_group": "C2/m", "property": "altermagnetism and spin splitting", "method": {"name": "r²SCAN", "program": "dft", "known_error": "Its classing of a given order agreed with a second analysis for all 137 antiferromagnets in our tests, so it is as sure as the calculated order and structure."}, "notes": ["In the calculated order, spins are opposed in all of the Ru–Ru pairs at 5.07 Å and in none at 5.61 Å. The real crystal's pattern can be another.", "The remaining notes are on the crystal's structure and ground state.", "r²SCAN can choose the wrong magnetic order, or give one to a crystal that really has none."], "caution": "The crystal's structure or ground state is in some doubt; see the notes after the results.", "structure": {"cell": {"a": 8.931, "b": 7.393, "c": 9.002, "beta": 104}, "sites": [["K", "4g", 0, 0.2492, 0], ["Na", "4i", 0.31, 0, 0.2248], ["Na", "8j", 0.0962, 0.2441, 0.3849], ["Ru", "4i", 0.1915, 0, 0.7587], ["O", "4i", 0.025, 0, 0.238], ["O", "4i", 0.2452, 0, 0.9631], ["O", "4i", 0.4074, 0, 0.7523], ["O", "8j", 0.1645, 0.215, 0.6556]], "relaxed_in": "r²SCAN", "starting_structure": "a guess, made by putting other elements into another crystal's structure, and relaxing or resizing it with learned potentials"}, "values": {"is_altermagnet": false, "largest_spin_moment_within_a_sphere_μB": 0.86}, "ground_state": {"method": "r²SCAN", "program": "dft", "energy_above_hull_meV_per_atom": 0, "magnetic_order": "antiferromagnetic"}, "notes_on_the_results": {"notes": ["It isn't an altermagnet, since a translation takes one spin's atoms to the other's, which makes the two spins' bands the same at every k-point. None of the orders that were searched is one.", "The remaining notes are on the crystal's structure and ground state.", "Without a U, the gap in r²SCAN of a compound with moments on an open d shell can be several times too narrow.", "The ground state leaves out spin–orbit coupling, which is strong on Ru, and can change or remove the moments, and with them the order and any gap."]}}